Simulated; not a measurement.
{"material": "Cmcm La₃TaO₇(001) on Fd-3m La₂Hf₂O₇(110)", "family": "junctions of semiconductors and insulators", "design": {"substrate": "La2Hf2O7", "film": "La3TaO7", "fit": 1}, "method": "One abrupt interface between two stoichiometric slabs in vacuum, at 0 K, with the film strained to the substrate. Indices are on the axes of each space group's standard setting. Each crystal was relaxed beforehand in r²SCAN+rVV10 in VASP. The learned potential PET-MAD ranked its faces and endings, and with D3 chose the arrangement, and but for magnetic metals and some other magnets set the film's thinning and inner displacements and each slab's far face, which DFT holds as they are. r²SCAN+rVV10 in our DFT code (PAW, 480 eV, dipole correction) relaxed up to 6 Å on each side of the interface, and the same atoms of each slab alone, for up to three pairs of endings. The values are those of the pair with the highest work of separation less the cost of its two cuts, which is the potential's less what the bare slabs gain in DFT. That pair's bare film is then compared, by its shape, with a table, made once beforehand, of the substrates that this library's calculations relaxed for the same cut of its face. Here the most like of them lies clearly above the lowest in a cell that tiles this one, of those with no more paired anions. So the film is also started from that lowest slab, strained to fit, and relaxed and run in the same way as the search's. It ends 0.15 J/m² lower, so the work of separation, the film's bare levels and the dipole are that film's. The field that carries the film's band edges to the interface in the joined cell is still fitted with the search's own film. Band edges are those of the unstrained bulk crystals in HSE06, plus any spin–orbit shift, lined up by the atoms' potentials in each slab's middle, and followed to the interface along any field there. The spin–orbit shifts of La₂Hf₂O₇ and La₃TaO₇ are from r²SCAN in VASP.", "check_against_measurements": {"summary": "The valence offsets were compared with published measurements on 103 pairs, whatever face was measured, and the conduction offsets on 40, many of them derived from measured gaps. They were 0.91 and 0.93 eV off (root mean square). Half of the valence offsets were within 0.38 eV, but 19 missed by over 1 eV, and the worst by 3.9 eV. Sorted afterwards, those with a face that is said to be made neutral by a partly filled plane, or with a warning of a field, did no better than predicting no change, and those with a gap of over 6 eV were about 1.2 eV off. The work and the dipole are unchecked. About a fifth of the library was added after this comparison: most of its magnets, ordered alloys and semimetals, every crystal of over 24 atoms, and those with Pr, Nd or a noble gas.", "properties": {"valence offset": {"bar": "missed, with a mean error in a change of 0.92 eV, against a bar of 0.35 and 1.76 for predicting no change", "least_change_taken_as_resolved": "0.95 eV"}, "conduction offset": {"bar": "missed, with a mean error in a change of 0.70 eV, against a bar of 0.35 and 1.42 for predicting no change", "least_change_taken_as_resolved": "0.95 eV"}}}, "known_limit": "Our DFT code often warns that a k-mesh, which is shifted off Γ, lacks the crystal's symmetry. For 107 bulk crystals with that warning, the HSE06 gaps were within 0.1 eV of VASP's. Its effect on the slabs is untested.", "warnings": ["Nothing tests how far the two crystals would react in time, or whether this interface could be grown. Other faces, endings or oxygen contents can give very different values."], "caution": "Some of these results are doubtful; see the notes after them.", "substrate": {"formula": "La2Hf2O7", "space_group": "Fd-3m", "lattice_lengths_A": [10.736, 10.736, 10.736], "face": "(110)", "cells_in_the_ending": 1, "outer_planes_before_relaxing": "O₂, LaHf at 0.3 Å, O₂ at 0.7 Å, La₂Hf₂O₆ at 2.2 Å (the cut goes through a plane of O₄, and leaves it partly filled, with O₂)", "on_the_relaxed_bare_face": "each element's outermost atom lies at a depth of 0.0 Å for O, 0.2 Å for La and 0.3 Å for Hf", "hse06_gap_eV": 5.9, "r2scan_rvv10_gap_without_spin_orbit_coupling_eV": 4.76, "spin_orbit_coupling_included": true, "bare_ionisation_energy_eV": 6.66, "bare_electron_affinity_eV": 0.76}, "film": {"formula": "La3TaO7", "space_group": "Cmcm", "lattice_lengths_A": [11.17, 7.529, 7.749], "face": "(001)", "cells_in_the_ending": 1, "outer_planes_before_relaxing": "LaTaO₂, O₂ at 0.5 Å, La₂O₃ at 2.2 Å", "on_the_relaxed_bare_face": "each element's outermost atom lies at a depth of 0.0 Å for O, 0.4 Å for La and 0.8 Å for Ta", "note": "The lattice lengths are the unstrained crystal's, and the bare levels the strained film's.", "hse06_gap_eV": 4.93, "r2scan_rvv10_gap_without_spin_orbit_coupling_eV": 3.94, "spin_orbit_coupling_included": true, "bare_ionisation_energy_eV": 5.64, "bare_electron_affinity_eV": 0.71}, "fit": "2 cells of La₃TaO₇(001) on 1 of La₂Hf₂O₇(110), with [010] along [1-10], in 81.5 Å² and 220 atoms; the film is strained by +0.8% and −3.9% in the plane and +1.7% along its normal", "values": {"valence_offset_eV": 0.49, "conduction_offset_eV": -0.49, "work_of_separation_J_per_m2": 1.56, "shortest_distance_across_A": 1.93, "interface_dipole_eV": -0.54, "alignment": "straddling (type I), with the lower conduction edge in La₃TaO₇ and the higher valence edge in La₃TaO₇"}, "standard_errors": {}, "definitions": {"valence_offset_eV": "The film's valence edge less the substrate's.", "conduction_offset_eV": "The film's conduction edge less the substrate's.", "work_of_separation_J_per_m2": "The energy to part the interface into two relaxed slabs, with the film still strained.", "shortest_distance_across_A": "The shortest distance between an atom of the substrate and one of the film.", "interface_dipole_eV": "How far joining raises the film's levels against the substrate's, from where a common vacuum level puts them."}, "search": ["the learned potential PET-MAD, with D3's dispersion, relaxed 32 placings of 2 pairs of endings, and has a work of separation of 1.72 J/m² for this one, against its own bare slabs", "La₂Hf₂O₇ ends, before relaxing and in one cell of its face, in O₂, LaHf at 0.3 Å, O₂ at 0.7 Å, La₂Hf₂O₆ at 2.2 Å (the cut goes through a plane of O₄, and leaves it partly filled, with O₂)", "La₃TaO₇ ends, before relaxing and in one cell of its face, in LaTaO₂, O₂ at 0.5 Å, La₂O₃ at 2.2 Å"], "other_endings": ["with La₃TaO₇ ending in La₂O₃, LaTaO₂ at 1.8 Å, O₂ at 2.2 Å, the search's own cells rank 0.36 J/m² behind in the same DFT, and that pair was taken no further"], "bonding": "shortest distance across 1.93 Å (Ta–O, the film's atom first); contacts within 1.17 times their covalent radii and 0.7 Å of both atoms' shortest: Ta–O 2.5 per nm² at 1.93–2.06 Å, O–Hf 2.5 per nm² at 2.04–2.12 Å, O–La 3.7 per nm² at 2.36–3.14 Å, La–O 2.5 per nm² at 2.46–2.50 Å", "structure": {"cell_A": [[7.592, 0.0, 0.0], [0.0, 10.736, 0.0], [0.0, 0.0, 51.84]], "symbols": "O O La Hf O O La La Hf Hf O O O O O O O O O O La La Hf Hf O O O O La La Hf Hf O O O O O O O O O O La La Hf Hf O O O O La La Hf Hf O O O O O O O O O O La La Hf Hf O O O O La La Hf Hf O O O O O O O O O O La La Hf Hf O O O O La La Hf Hf O O O O O O O O La Hf O O La La O O O O O La Ta O O La La O O O O O La Ta O O La La O O O O O La Ta O O La La O O O O O La Ta O O La La O O O O O La Ta O O La La O O O O O La Ta O O La La O O O O O La Ta O O La La O O O O O La Ta O O La La O O O O O La Ta O O La La O O O O O La Ta O O", "substrate_atoms": 110, "positions_from_the_learned_potential_A": [[5.9, 8.11, 6.64], [1.69, 8.11, 6.64], [3.79, 9.57, 6.85], [7.59, 9.23, 6.98], [1.48, 0.01, 7.2], [6.12, 0.01, 7.2], [1.92, 6.7, 8.61], [5.67, 6.7, 8.61], [1.8, 1.2, 8.8], [5.79, 1.2, 8.8], [3.79, 8.3, 8.66], [0.0, 5.51, 8.75], [0.0, 2.12, 8.73], [3.8, 0.72, 8.47], [0.0, 8.55, 8.79], [3.8, 5.18, 8.72], [1.58, 10.7, 10.3], [2.26, 2.7, 10.16], [5.34, 2.7, 10.16], [6.01, 10.7, 10.3], [7.59, 4.04, 10.46], [3.8, 9.26, 10.7], [7.59, 9.32, 10.69], [3.79, 4.1, 10.49], [6.01, 8.07, 10.97], [5.35, 5.36, 10.99], [2.24, 5.36, 10.99], [1.58, 8.07, 10.98], [5.69, 1.34, 12.51], [1.9, 1.34, 12.51], [5.69, 6.71, 12.51], [1.9, 6.71, 12.51], [7.59, 2.68, 12.51], [3.8, 10.74, 12.51], [3.8, 7.57, 12.51], [0.0, 5.85, 12.51], [3.8, 3.16, 12.51], [0.0, 10.26, 12.51], [5.35, 5.37, 14.07], [6.03, 8.05, 14.07], [1.56, 8.05, 14.07], [2.24, 5.37, 14.07], [3.8, 9.39, 14.41], [0.0, 4.03, 14.41], [3.8, 4.03, 14.41], [0.0, 9.39, 14.41], [2.24, 2.68, 14.75], [1.56, 10.74, 14.75], [6.03, 10.74, 14.75], [5.35, 2.68, 14.75], [1.9, 6.71, 16.31], [5.69, 6.71, 16.31], [1.9, 1.34, 16.31], [5.69, 1.34, 16.31], [3.8, 8.05, 16.31], [0.0, 5.37, 16.31], [0.0, 2.2, 16.31], [3.8, 0.48, 16.31], [0.0, 8.53, 16.31], [3.8, 4.89, 16.31], [1.56, 0.0, 17.86], [2.24, 2.68, 17.86], [5.35, 2.68, 17.86], [6.03, 0.0, 17.86], [0.0, 4.03, 18.2], [3.8, 9.39, 18.2], [0.0, 9.39, 18.2], [3.8, 4.03, 18.2], [6.03, 8.05, 18.54], [5.35, 5.37, 18.54], [2.24, 5.37, 18.54], [1.56, 8.05, 18.54], [5.66, 1.39, 20.01], [1.92, 1.38, 20.01], [5.72, 6.69, 20.11], [1.88, 6.67, 20.09], [7.58, 2.71, 20.13], [3.8, 0.02, 20.02], [3.8, 7.55, 20.15], [7.59, 5.88, 20.06], [3.8, 3.15, 20.13], [0.01, 10.23, 20.09], [5.33, 5.29, 21.61], [6.16, 7.97, 21.79], [1.48, 7.99, 21.78], [2.22, 5.31, 21.61], [3.81, 9.34, 21.94], [7.56, 3.98, 22.17], [3.78, 4.0, 22.09], [0.03, 9.45, 21.93], [2.2, 2.65, 22.41], [1.73, 10.71, 22.01], [5.91, 10.69, 22.02], [5.3, 2.62, 22.51], [1.96, 6.63, 23.78], [5.53, 6.5, 23.89], [1.75, 1.16, 23.65], [5.84, 1.02, 23.68], [3.8, 8.12, 23.92], [0.0, 5.52, 23.83], [7.56, 2.14, 23.83], [3.82, 0.38, 23.69], [0.08, 10.2, 23.95], [3.7, 5.05, 23.85], [2.29, 1.24, 25.61], [5.77, 0.28, 25.66], [3.68, 9.75, 25.75], [7.44, 9.61, 26.0], [6.14, 7.98, 25.73], [1.54, 8.52, 25.72], [4.31, 4.86, 45.15], [4.31, 9.41, 45.15], [5.37, 7.14, 45.2], [6.0, 0.18, 45.17], [6.0, 3.36, 45.17], [7.35, 8.49, 43.56], [7.35, 5.78, 43.56], [5.7, 1.76, 43.36], [5.91, 7.14, 43.34], [4.54, 5.74, 43.02], [4.55, 8.53, 43.02], [7.41, 9.58, 41.31], [7.4, 4.69, 41.31], [6.34, 7.14, 41.32], [5.68, 3.15, 41.34], [5.68, 0.38, 41.34], [4.47, 5.77, 39.62], [4.43, 8.48, 39.61], [5.87, 1.77, 39.37], [5.87, 7.14, 39.37], [7.27, 8.5, 39.12], [7.3, 5.79, 39.13], [4.31, 4.7, 37.4], [4.31, 9.57, 37.4], [5.43, 7.13, 37.4], [6.05, 0.38, 37.4], [6.04, 3.16, 37.4], [7.27, 8.5, 35.67], [7.3, 5.79, 35.67], [5.87, 1.77, 35.43], [5.87, 7.14, 35.43], [4.46, 5.78, 35.18], [4.43, 8.48, 35.19], [7.43, 9.57, 33.46], [7.43, 4.7, 33.46], [6.31, 7.14, 33.46], [5.69, 3.15, 33.46], [5.7, 0.37, 33.46], [4.46, 5.74, 31.7], [4.32, 8.4, 31.75], [5.76, 1.77, 31.47], [5.87, 7.12, 31.46], [6.98, 8.69, 31.19], [7.36, 5.9, 31.27], [4.28, 4.64, 29.38], [4.3, 9.56, 29.58], [5.42, 7.04, 29.5], [5.96, 0.48, 29.4], [6.08, 3.22, 29.56], [7.3, 8.63, 27.89], [7.41, 5.98, 27.84], [6.09, 1.91, 27.53], [5.86, 7.09, 27.52], [4.77, 5.65, 27.09], [4.2, 8.3, 27.55], [0.52, 10.23, 45.15], [0.52, 4.04, 45.15], [1.57, 1.77, 45.2], [2.2, 5.54, 45.17], [2.2, 8.73, 45.17], [3.56, 3.12, 43.56], [3.56, 0.41, 43.56], [1.9, 7.13, 43.36], [2.12, 1.77, 43.34], [0.75, 0.37, 43.02], [0.75, 3.17, 43.02], [3.61, 4.21, 41.31], [3.61, 10.06, 41.31], [2.54, 1.77, 41.32], [1.88, 8.52, 41.34], [1.88, 5.75, 41.34], [0.67, 0.41, 39.62], [0.64, 3.11, 39.61], [2.07, 7.13, 39.37], [2.07, 1.77, 39.37], [3.47, 3.13, 39.12], [3.51, 0.42, 39.13], [0.51, 10.07, 37.4], [0.52, 4.2, 37.4], [1.63, 1.77, 37.4], [2.25, 5.75, 37.4], [2.24, 8.53, 37.4], [3.47, 3.13, 35.67], [3.51, 0.43, 35.67], [2.07, 7.13, 35.43], [2.07, 1.77, 35.43], [0.67, 0.41, 35.18], [0.64, 3.11, 35.19], [3.63, 4.21, 33.46], [3.63, 10.06, 33.46], [2.51, 1.77, 33.46], [1.89, 8.52, 33.46], [1.9, 5.74, 33.46], [0.66, 0.47, 31.77], [0.77, 3.23, 31.76], [2.22, 7.08, 31.55], [2.07, 1.8, 31.46], [3.57, 3.1, 31.23], [3.53, 0.44, 31.28], [0.52, 10.18, 29.55], [0.52, 4.24, 29.5], [1.62, 1.79, 29.55], [2.3, 5.73, 29.51], [2.14, 8.52, 29.69], [3.66, 2.78, 27.76], [2.96, 0.04, 27.96], [1.83, 7.26, 27.8], [2.13, 1.74, 27.47], [0.36, 0.37, 27.28], [0.66, 3.0, 27.44]], "relaxed_positions_A": [[5.9, 8.11, 6.64], [1.69, 8.11, 6.64], [3.79, 9.57, 6.85], [7.59, 9.23, 6.98], [1.48, 0.01, 7.2], [6.12, 0.01, 7.2], [1.92, 6.7, 8.61], [5.67, 6.7, 8.61], [1.8, 1.2, 8.8], [5.79, 1.2, 8.8], [3.79, 8.3, 8.66], [0.0, 5.51, 8.75], [0.0, 2.12, 8.73], [3.8, 0.72, 8.47], [0.0, 8.55, 8.79], [3.8, 5.18, 8.72], [1.58, 10.7, 10.3], [2.26, 2.7, 10.16], [5.34, 2.7, 10.16], [6.01, 10.7, 10.3], [7.59, 4.04, 10.46], [3.8, 9.26, 10.7], [7.59, 9.32, 10.69], [3.79, 4.1, 10.49], [6.01, 8.07, 10.97], [5.35, 5.36, 10.99], [2.24, 5.36, 10.99], [1.58, 8.07, 10.98], [5.69, 1.34, 12.51], [1.9, 1.34, 12.51], [5.69, 6.71, 12.51], [1.9, 6.71, 12.51], [7.59, 2.68, 12.51], [3.8, 10.74, 12.51], [3.8, 7.57, 12.51], [0.0, 5.85, 12.51], [3.8, 3.16, 12.51], [0.0, 10.26, 12.51], [5.35, 5.37, 14.07], [6.03, 8.05, 14.07], [1.56, 8.05, 14.07], [2.24, 5.37, 14.07], [3.8, 9.39, 14.41], [0.0, 4.03, 14.41], [3.8, 4.03, 14.41], [0.0, 9.39, 14.41], [2.24, 2.68, 14.75], [1.56, 10.74, 14.75], [6.03, 10.74, 14.75], [5.35, 2.68, 14.75], [1.9, 6.71, 16.31], [5.69, 6.71, 16.31], [1.9, 1.34, 16.31], [5.69, 1.34, 16.31], [3.8, 8.05, 16.31], [0.0, 5.37, 16.31], [0.0, 2.2, 16.31], [3.8, 0.48, 16.31], [0.0, 8.53, 16.31], [3.8, 4.89, 16.31], [1.56, 0.0, 17.86], [2.24, 2.68, 17.86], [5.35, 2.68, 17.86], [6.03, 0.0, 17.86], [0.0, 4.03, 18.2], [3.8, 9.39, 18.2], [0.0, 9.39, 18.2], [3.8, 4.03, 18.2], [6.03, 8.05, 18.54], [5.35, 5.37, 18.54], [2.24, 5.37, 18.54], [1.56, 8.05, 18.54], [5.66, 1.39, 20.02], [1.92, 1.38, 20.02], [5.71, 6.69, 20.14], [1.88, 6.67, 20.1], [7.58, 2.71, 20.13], [3.81, 0.01, 20.02], [3.79, 7.55, 20.15], [7.59, 5.87, 20.06], [3.8, 3.16, 20.12], [0.01, 10.24, 20.08], [5.33, 5.29, 21.64], [6.16, 7.99, 21.78], [1.48, 7.99, 21.78], [2.21, 5.3, 21.61], [3.83, 9.32, 21.95], [7.55, 3.98, 22.17], [3.77, 4.0, 22.1], [0.03, 9.45, 21.93], [2.2, 2.65, 22.4], [1.73, 10.7, 22.01], [5.92, 10.7, 22.02], [5.29, 2.63, 22.53], [1.94, 6.64, 23.79], [5.5, 6.44, 24.02], [1.76, 1.16, 23.65], [5.84, 1.02, 23.68], [3.8, 8.1, 23.92], [-0.02, 5.53, 23.83], [7.56, 2.13, 23.81], [3.82, 0.37, 23.68], [0.08, 10.2, 23.94], [3.66, 5.03, 23.87], [2.31, 1.26, 25.6], [5.78, 0.3, 25.66], [3.7, 9.76, 25.76], [7.45, 9.63, 26.0], [6.14, 8.03, 25.72], [1.55, 8.54, 25.71], [4.32, 4.87, 45.16], [4.32, 9.42, 45.16], [5.38, 7.15, 45.21], [6.0, 0.19, 45.18], [6.0, 3.37, 45.18], [7.36, 8.5, 43.57], [7.36, 5.79, 43.57], [5.7, 1.78, 43.37], [5.92, 7.15, 43.35], [4.55, 5.75, 43.04], [4.55, 8.55, 43.03], [7.41, 9.59, 41.32], [7.41, 4.7, 41.32], [6.34, 7.15, 41.33], [5.68, 3.16, 41.35], [5.69, 0.4, 41.35], [4.47, 5.78, 39.63], [4.44, 8.49, 39.62], [5.87, 1.78, 39.38], [5.87, 7.15, 39.38], [7.27, 8.51, 39.13], [7.31, 5.8, 39.14], [4.32, 4.71, 37.41], [4.32, 9.58, 37.41], [5.43, 7.14, 37.41], [6.05, 0.39, 37.41], [6.04, 3.17, 37.41], [7.27, 8.51, 35.69], [7.31, 5.81, 35.68], [5.87, 1.78, 35.44], [5.87, 7.15, 35.44], [4.47, 5.79, 35.19], [4.44, 8.49, 35.2], [7.44, 9.59, 33.47], [7.43, 4.71, 33.47], [6.32, 7.15, 33.47], [5.7, 3.17, 33.47], [5.7, 0.38, 33.47], [4.47, 5.74, 31.69], [4.33, 8.4, 31.76], [5.78, 1.79, 31.49], [5.87, 7.13, 31.48], [6.96, 8.71, 31.19], [7.38, 5.91, 31.27], [4.3, 4.65, 29.39], [4.32, 9.57, 29.6], [5.43, 7.02, 29.5], [5.97, 0.5, 29.4], [6.08, 3.23, 29.55], [7.3, 8.65, 27.88], [7.44, 6.0, 27.83], [6.1, 1.91, 27.55], [5.88, 7.12, 27.54], [4.81, 5.71, 26.99], [4.21, 8.32, 27.57], [0.52, 10.24, 45.16], [0.52, 4.05, 45.16], [1.58, 1.78, 45.21], [2.21, 5.56, 45.18], [2.21, 8.74, 45.18], [3.56, 3.13, 43.57], [3.56, 0.43, 43.57], [1.91, 7.14, 43.37], [2.12, 1.78, 43.35], [0.75, 0.38, 43.04], [0.76, 3.18, 43.03], [3.62, 4.22, 41.32], [3.62, 10.07, 41.32], [2.55, 1.78, 41.33], [1.89, 8.53, 41.35], [1.89, 5.76, 41.35], [0.68, 0.42, 39.63], [0.64, 3.12, 39.62], [2.08, 7.15, 39.38], [2.08, 1.78, 39.38], [3.48, 3.14, 39.13], [3.51, 0.44, 39.14], [0.52, 10.08, 37.41], [0.52, 4.22, 37.41], [1.64, 1.78, 37.41], [2.26, 5.76, 37.41], [2.25, 8.54, 37.41], [3.48, 3.14, 35.69], [3.51, 0.44, 35.68], [2.08, 7.14, 35.44], [2.08, 1.78, 35.44], [0.68, 0.42, 35.19], [0.64, 3.12, 35.2], [3.64, 4.22, 33.47], [3.64, 10.07, 33.47], [2.52, 1.78, 33.47], [1.9, 8.53, 33.47], [1.91, 5.75, 33.47], [0.67, 0.48, 31.77], [0.77, 3.24, 31.75], [2.23, 7.09, 31.56], [2.08, 1.82, 31.47], [3.57, 3.12, 31.22], [3.54, 0.45, 31.28], [0.53, 10.2, 29.56], [0.53, 4.25, 29.51], [1.63, 1.8, 29.55], [2.31, 5.74, 29.5], [2.15, 8.53, 29.69], [3.66, 2.83, 27.73], [3.01, 0.06, 27.95], [1.86, 7.28, 27.8], [2.14, 1.75, 27.46], [0.39, 0.39, 27.27], [0.66, 3.01, 27.43]], "largest_force_eV_per_A": 0.065}, "notes_on_the_results": {"warnings": ["La₂Hf₂O₇'s bare levels, and so the dipole, are those of its partly filled plane, and may be far from a real surface's. So may the line-up, where the crystals hardly bond.", "The joined cell has rearranged, moving an atom of O in La₂Hf₂O₇ by 1.7 Å, and another search could end elsewhere.", "The crystals have begun to react or mix, and the values include that. These atoms have lost at least half of their shortest bonds to their own crystal, and are bonded to the other: 1 O of La₂Hf₂O₇ (from Hf to Ta).", "Alone, the slab of La₃TaO₇ has rearranged, moving an atom of O by 2.6 Å. Its bare levels are that slab's, and the work is measured against it.", "The joined cell is the search's own, and wasn't started again from the lower bare film, so it may not be the lowest. A lower one would have a higher work, and could have another line-up and dipole.", "The comparison with measurements had each search's own bare slabs and joined cell, so it doesn't test a work that is found this way."]}, "run_times": ["structure search with the learned potential PET-MAD and D3 (220 atoms): 869 s on 16 vCPUs (AMD EPYC).", "r²SCAN+rVV10 potentials and edges of a bulk crystal in our DFT code, 2 runs (22 atoms): 7 to 9 s each on 16 vCPUs (AMD EPYC).", "HSE06 band edges of a bulk crystal in our DFT code, 2 runs (22 atoms): 7 to 20 s each on 60 vCPUs (AMD EPYC).", "r²SCAN+rVV10 relaxation of a slab in our DFT code, 5 runs (110 to 220 atoms): 100 to 1,060 s each on 16 vCPUs (AMD EPYC).", "r²SCAN+rVV10 single point of a slab in our DFT code, 5 runs (110 to 220 atoms): 102 to 442 s each on 16 vCPUs (AMD EPYC, Intel Xeon).", "r²SCAN+rVV10 relaxation of the film that starts from the table's slab in our DFT code (110 atoms): 172 s on 16 vCPUs (Intel Xeon).", "r²SCAN+rVV10 single point of the film that starts from the table's slab in our DFT code (110 atoms): 279 s on 16 vCPUs (Intel Xeon).", "HSE06 band edges of La₂Hf₂O₇, at listed points and over the zone, in our DFT code (22 atoms): 41 s on 16 vCPUs (AMD EPYC).", "HSE06 band edges of La₃TaO₇, at listed points and over the zone, in our DFT code (22 atoms): 24 s on 16 vCPUs (AMD EPYC)."]}